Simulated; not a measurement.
{"material": "amorphous As₃₆Ge₁₆Se₃₇.₄Te₁₀.₆", "family": "chalcogenide glasses", "design": {"Ge": 16, "As": 36, "Sb": 0, "Si": 0, "Ga": 0, "chalcogens": {"Se": 78, "Te": 22}}, "nominal_atomic_percent": {"As": 36, "Ge": 16, "Se": 37.44, "Te": 10.56}, "method": "One small cell of this glass, which a learned potential quenched from the melt. r²SCAN-D3 in the DFT code relaxed the atoms without spin, in a cell whose volume the potential had set, and HSE06 was run on the result. A gap lies between a cell's highest filled and lowest empty levels at Γ. The gap without tail states leaves about four orbitals per hundred atoms out of each band. The formation energy is from the elements' crystals, with no correction. The quench is many orders of magnitude faster than any real melt's, and the glass has no hydrogen or pores, so a deposited film may be denser or lighter. This composition may crystallise or unmix when it is really melted. In tests r²SCAN-D3 lowered the potential's resting cells by 20 to 75 meV/atom, so the potential's structures are approximate.", "check_against_measurements": "None of these values has been checked against measurements.", "atoms_in_the_cell": {"As": 30, "Ge": 13, "Se": 31, "Te": 9}, "shows_crystalline_order": false, "formation_energy_ev_per_atom": -0.012, "r2scan_gap_ev": 0.318, "r2scan_gap_without_tail_states_ev": 1.343, "hse06_gap_ev": 0.43, "hse06_gap_without_tail_states_ev": 1.749, "relaxation": {"converged": true, "steps": 17, "energy_change_ev": -2.188, "largest_force_left_ev_per_angstrom": 0.042}, "structure_from_the_learned_potential": {"cubic_cell_side_angstrom": 13.622, "positions_angstrom": {"As": [[0.183, 2.258, 9.727], [10.739, 10.305, 8.092], [13.197, 4.672, 6.894], [12.097, 10.79, 6.072], [13.55, 12.585, 7.119], [10.914, 11.377, 0.101], [6.124, 0.321, 12.396], [10.749, 11.092, 11.221], [1.822, 1.952, 2.186], [4.018, 1.137, 13.409], [3.996, 12.686, 1.166], [8.282, 10.944, 11.067], [1.188, 4.499, 4.981], [10.647, 7.823, 8.301], [5.324, 11.874, 11.265], [13.216, 10.333, 0.073], [2.427, 1.201, 9.508], [6.842, 1.845, 6.126], [5.343, 12.937, 8.996], [7.826, 5.403, 6.566], [0.899, 5.121, 11.7], [3.328, 3.543, 9.645], [7.366, 4.958, 4.131], [6.079, 8.672, 13.557], [0.3, 2.394, 4.079], [1.246, 7.555, 12.358], [8.772, 2.89, 11.256], [0.07, 8.899, 6.042], [7.905, 13.215, 6.5], [7.169, 7.306, 3.292]], "Ge": [[4.883, 4.973, 4.168], [10.081, 3.358, 0.517], [12.947, 0.078, 10.519], [1.623, 5.405, 1.611], [2.44, 0.264, 11.784], [5.65, 4.948, 7.6], [12.114, 3.91, 2.915], [13.335, 10.196, 2.598], [1.791, 12.067, 4.129], [8.315, 9.029, 12.583], [6.408, 7.684, 9.779], [7.357, 9.86, 8.99], [9.882, 1.738, 4.286]], "Se": [[2.134, 10.021, 3.014], [0.257, 0.152, 12.72], [10.221, 0.159, 6.065], [3.449, 3.941, 2.314], [12.787, 7.974, 13.537], [4.116, 3.865, 6.119], [11.018, 3.358, 11.944], [12.484, 7.721, 9.85], [2.962, 11.576, 11.52], [7.537, 1.768, 3.818], [3.166, 4.325, 11.901], [9.651, 9.516, 0.895], [5.304, 10.735, 8.059], [0.139, 6.087, 3.417], [7.819, 3.025, 13.464], [5.71, 3.401, 9.437], [0.123, 11.757, 9.357], [8.537, 3.19, 7.216], [10.517, 5.359, 1.607], [13.231, 12.578, 3.364], [7.713, 13.516, 8.904], [2.67, 7.282, 0.646], [4.719, 7.018, 8.229], [10.617, 13.443, 10.657], [10.765, 3.848, 4.948], [13.236, 2.261, 7.416], [0.202, 4.163, 0.181], [4.865, 8.126, 11.573], [9.576, 7.238, 11.582], [2.097, 11.773, 6.47], [8.643, 9.99, 6.969]], "Te": [[7.945, 5.626, 10.513], [10.963, 1.287, 1.9], [11.604, 7.318, 5.889], [6.606, 12.639, 0.986], [1.544, 5.748, 8.309], [0.922, 8.621, 8.605], [3.588, 0.334, 3.505], [4.664, 7.535, 4.062], [6.749, 6.344, 0.886]]}}, "structure_relaxed_by_dft": {"cubic_cell_side_angstrom": 13.622, "positions_angstrom": {"As": [[0.358, 2.266, 9.762], [10.672, 10.094, 8.164], [13.365, 4.556, 6.826], [11.783, 10.81, 6.092], [13.502, 12.385, 7.09], [11.21, 11.435, 0.071], [6.059, 0.495, 12.452], [10.863, 11.047, 11.206], [1.74, 1.653, 2.268], [4.014, 1.188, 0.056], [4.089, 12.603, 1.205], [8.345, 11.214, 11.243], [1.082, 4.039, 4.818], [10.515, 7.648, 8.15], [5.479, 12.077, 11.185], [13.379, 10.223, 0.246], [2.632, 1.312, 9.708], [6.605, 1.891, 6.001], [5.345, 12.904, 8.83], [7.963, 5.418, 6.718], [1.146, 5.232, 11.69], [3.417, 3.689, 9.695], [7.549, 5.343, 4.278], [6.206, 8.867, 0.238], [0.015, 2.034, 3.925], [1.438, 7.57, 12.554], [8.362, 2.069, 11.697], [13.19, 8.9, 5.524], [7.504, 13.212, 6.186], [7.657, 7.728, 3.618]], "Ge": [[5.055, 5.763, 4.014], [9.683, 3.588, 0.442], [13.111, 0.056, 10.419], [1.565, 5.171, 1.616], [2.528, 0.328, 11.962], [5.714, 5.138, 7.656], [11.982, 3.75, 2.692], [13.375, 9.911, 2.767], [1.845, 11.774, 4.131], [8.363, 9.298, 12.796], [6.402, 7.7, 10.11], [7.352, 9.855, 9.294], [9.531, 1.763, 3.976]], "Se": [[2.265, 9.816, 2.956], [0.258, 0.144, 12.683], [9.763, 13.465, 5.388], [3.192, 3.647, 2.426], [12.888, 7.869, 13.496], [4.208, 4.428, 5.98], [10.458, 3.339, 11.841], [12.468, 7.064, 9.432], [3.208, 11.667, 11.725], [7.176, 2.069, 3.681], [3.439, 4.581, 11.912], [9.704, 9.844, 1.059], [5.249, 10.558, 8.292], [0.05, 5.778, 3.403], [7.39, 3.188, 13.579], [5.792, 3.423, 9.407], [0.366, 11.71, 9.374], [8.388, 3.077, 7.123], [10.383, 5.465, 1.572], [13.317, 12.367, 3.44], [7.711, 13.406, 8.612], [2.798, 7.012, 0.842], [4.699, 7.09, 8.586], [10.781, 13.377, 10.545], [10.747, 3.601, 4.825], [0.354, 2.263, 7.359], [0.188, 4.137, 13.607], [4.944, 8.37, 11.896], [9.598, 7.595, 11.599], [2.023, 11.449, 6.486], [8.484, 9.912, 7.187]], "Te": [[7.907, 5.782, 10.898], [10.577, 1.324, 1.607], [11.246, 7.185, 5.663], [6.712, 12.691, 0.911], [1.904, 6.147, 7.103], [0.591, 8.391, 8.162], [3.59, 0.149, 3.614], [5.385, 8.377, 4.684], [7.098, 6.583, 1.207]]}}, "run_times": ["a learned potential's quench at 0.5 K/ps in LAMMPS, 4 melts to a run, 4 runs (399 to 401 atoms): 7,173 to 7,351 s each on 4 vCPUs (AMD EPYC).", "a learned potential's quench of 6 small cells in LAMMPS (78 atoms): 299 s on 4 vCPUs (AMD EPYC).", "r²SCAN-D3 relaxation, 6 runs (78 to 83 atoms): 149 to 343 s each on 16 vCPUs (AMD EPYC).", "r²SCAN-D3 single point, 6 runs (78 to 83 atoms): 12 to 21 s each on 16 vCPUs (AMD EPYC).", "HSE06 single point, 6 runs (78 to 83 atoms): 41 to 81 s each on 16 vCPUs (AMD EPYC, Intel Xeon)."]}